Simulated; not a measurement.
{"material": "P6₃/m Si₃N₄(10-10) on I-42d CuInS₂(110)", "family": "junctions of semiconductors and insulators", "design": {"substrate": "CuInS2", "film": "Si3N4", "fit": 1}, "method": "One abrupt interface between two stoichiometric slabs in vacuum, at 0 K, with the film strained to the substrate. Indices are on the axes of each space group's standard setting. Each crystal was relaxed beforehand in r²SCAN+rVV10 in VASP. The learned potential PET-MAD ranked its faces and endings, and with D3 chose the arrangement, and but for magnetic metals and some other magnets set the film's thinning and inner displacements and each slab's far face, which DFT holds as they are. r²SCAN+rVV10 in our DFT code (PAW, 480 eV, dipole correction) relaxed up to 6 Å on each side of the interface, and the same atoms of each slab alone, for up to three pairs of endings. The values are those of the pair with the highest work of separation less the cost of its two cuts, which is the potential's less what the bare slabs gain in DFT. Band edges are those of the unstrained bulk crystals in HSE06, plus any spin–orbit shift from r²SCAN in VASP, lined up by the atoms' potentials in each slab's middle, and followed to the interface along any field there.", "check_against_measurements": {"summary": "The valence offsets were compared with published measurements on 103 pairs, whatever face was measured, and the conduction offsets on 40, many of them derived from measured gaps. They were 0.91 and 0.93 eV off (root mean square). Half of the valence offsets were within 0.38 eV, but 19 missed by over 1 eV, and the worst by 3.9 eV. Sorted afterwards, those with a face that is said to be made neutral by a partly filled plane, or with a warning of a field, did no better than predicting no change, and those with a gap of over 6 eV were about 1.2 eV off. The work and the dipole are unchecked. About a fifth of the library was added after this comparison: most of its magnets, ordered alloys and semimetals, every crystal of over 24 atoms, and those with Pr, Nd or a noble gas.", "properties": {"valence offset": {"bar": "missed, with a mean error in a change of 0.92 eV, against a bar of 0.35 and 1.76 for predicting no change", "least_change_taken_as_resolved": "0.95 eV"}, "conduction offset": {"bar": "missed, with a mean error in a change of 0.70 eV, against a bar of 0.35 and 1.42 for predicting no change", "least_change_taken_as_resolved": "0.95 eV"}}}, "known_limit": "Our DFT code often warns that a k-mesh, which is shifted off Γ, lacks the crystal's symmetry. For 107 bulk crystals with that warning, the HSE06 gaps were within 0.1 eV of VASP's. Its effect on the slabs is untested.", "warnings": ["Nothing tests how far the two crystals would react in time, or whether this interface could be grown. Other faces, endings or oxygen contents can give very different values."], "caution": "Some of these results are doubtful; see the notes after them.", "substrate": {"formula": "CuInS2", "space_group": "I-42d", "lattice_lengths_A": [5.497, 5.497, 11.102], "face": "(110)", "cells_in_the_ending": 1, "outer_planes_before_relaxing": "CuInS₂, CuInS₂ at 2.1 Å", "on_the_relaxed_bare_face": "each element's outermost atom lies at a depth of 0.0 Å for S, 0.7 Å for In and 0.8 Å for Cu", "hse06_gap_eV": 1.19, "r2scan_rvv10_gap_without_spin_orbit_coupling_eV": 0.36, "spin_orbit_coupling_included": true, "bare_ionisation_energy_eV": 5.83, "bare_electron_affinity_eV": 4.64}, "film": {"formula": "Si3N4", "space_group": "P6_3/m", "lattice_lengths_A": [7.597, 7.597, 2.903], "face": "(10-10)", "cells_in_the_ending": 1, "outer_planes_before_relaxing": "Si, N₃ at 0.6 Å, Si at 1.1 Å, Si at 1.5 Å", "on_the_relaxed_bare_face": "each element's outermost atom lies at a depth of 0.0 Å for N and 0.2 Å for Si", "note": "The lattice lengths are the unstrained crystal's, and the bare levels the strained film's.", "hse06_gap_eV": 5.79, "r2scan_rvv10_gap_without_spin_orbit_coupling_eV": 4.97, "spin_orbit_coupling_included": false, "bare_ionisation_energy_eV": 6.77, "bare_electron_affinity_eV": 0.98}, "fit": "4 cells of Si₃N₄(10-10) on 2 of CuInS₂(110), with [1-210] along [1-10], in 86.3 Å² and 264 atoms; the film is strained by +2.3% and −4.4% in the plane and +0.2% along its normal", "values": {"valence_offset_eV": -1.18, "conduction_offset_eV": 3.42, "work_of_separation_J_per_m2": 1.39, "shortest_distance_across_A": 1.91, "interface_dipole_eV": -0.23, "alignment": "straddling (type I), with the lower conduction edge in CuInS₂ and the higher valence edge in CuInS₂"}, "standard_errors": {"valence_offset_eV": 0.08, "conduction_offset_eV": 0.08, "interface_dipole_eV": 0.08}, "definitions": {"valence_offset_eV": "The film's valence edge less the substrate's.", "conduction_offset_eV": "The film's conduction edge less the substrate's.", "work_of_separation_J_per_m2": "The energy to part the interface into two relaxed slabs, with the film still strained.", "shortest_distance_across_A": "The shortest distance between an atom of the substrate and one of the film.", "interface_dipole_eV": "How far joining raises the film's levels against the substrate's, from where a common vacuum level puts them.", "standard_errors": "Rough allowances for tied endings, a field in a slab, charge in r²SCAN's bands or a semimetal's gap on the k-mesh. They aren't statistical, and leave out the method's own error."}, "search": ["the learned potential PET-MAD, with D3's dispersion, relaxed 32 placings, and has a work of separation of 1.32 J/m² for this one", "CuInS₂ ends, before relaxing and in one cell of its face, in CuInS₂, CuInS₂ at 2.1 Å", "Si₃N₄ ends, before relaxing and in one cell of its face, in Si, N₃ at 0.6 Å, Si at 1.1 Å, Si at 1.5 Å"], "other_endings": [], "bonding": "shortest distance across 1.91 Å (N–Cu, the film's atom first); contacts within 1.17 times their covalent radii and 0.7 Å of both atoms' shortest: N–Cu 2.3 per nm² at 1.91–1.93 Å, N–In 2.3 per nm² at 2.16–2.20 Å, Si–S 2.3 per nm² at 2.17 Å, Si–In 1.2 per nm² at 2.61 Å", "structure": {"cell_A": [[4.459, 6.368, 0.0], [-9.094, 6.368, 0.0], [0.0, 0.0, 56.0]], "symbols": "S Cu In S S Cu In S S Cu In S S Cu In S S Cu In S S Cu In S S Cu In S S Cu In S S Cu In S S Cu In S S Cu In S S Cu In S S Cu In S S Cu In S S Cu In S S Cu In S S Cu In S S Cu In S S Cu In S S Cu In S S Cu In S S Cu In S S Cu In S S Cu In S Si N N N Si Si N N Si Si N N N Si Si N N N Si Si N N Si Si N N N Si Si N N N Si Si N N Si Si N N N Si Si N N N Si Si N N Si Si N N N Si Si N N N Si Si N N Si Si N N N Si Si N N N Si Si N N Si Si N N N Si Si N N N Si Si N N Si Si N N N Si Si N N N Si Si N N Si Si N N N Si Si N N N Si Si N N Si Si N N N Si Si N N N Si Si N N Si Si N N N Si Si N N N Si Si N N Si Si N N N Si Si N N N Si Si N N Si Si N N N Si", "substrate_atoms": 96, "positions_from_the_learned_potential_A": [[-3.39, 7.21, 7.16], [-0.85, 2.98, 7.83], [1.35, 6.0, 7.76], [1.05, 3.77, 7.03], [-4.75, 10.28, 9.1], [2.06, 3.31, 9.01], [-2.25, 6.4, 9.18], [-6.77, 7.34, 9.32], [1.14, 4.06, 11.01], [-5.69, 6.37, 11.12], [-1.18, 3.18, 11.12], [-3.5, 7.07, 11.24], [-6.91, 7.07, 12.95], [0.0, 0.0, 13.07], [2.23, 3.18, 13.07], [-4.55, 10.44, 13.18], [-3.39, 7.26, 14.9], [-1.16, 3.18, 15.01], [-5.71, 6.37, 15.01], [1.03, 3.89, 15.12], [-4.68, 10.26, 16.84], [-6.86, 9.55, 16.95], [0.0, 0.0, 16.95], [-6.78, 7.26, 17.06], [1.16, 4.07, 18.78], [-5.71, 6.37, 18.9], [-1.16, 3.18, 18.9], [-3.52, 7.07, 19.01], [-6.91, 7.07, 20.73], [0.0, 0.0, 20.84], [-6.86, 9.55, 20.84], [-4.55, 10.44, 20.95], [-3.39, 7.26, 22.67], [-1.16, 3.18, 22.78], [-5.71, 6.37, 22.78], [1.03, 3.89, 22.9], [-4.53, 10.21, 24.72], [-6.69, 9.47, 24.61], [-4.61, 12.68, 24.75], [-6.75, 7.21, 24.83], [1.22, 4.19, 26.23], [-5.9, 6.36, 26.98], [-1.0, 3.09, 26.34], [-3.61, 7.1, 26.81], [-7.33, 7.58, 28.16], [-7.19, 6.39, 29.95], [1.94, 3.72, 28.57], [-4.5, 10.25, 28.84], [-1.08, 0.84, 7.16], [-3.17, 9.35, 7.83], [-5.43, 6.0, 7.76], [-1.27, 10.14, 7.03], [-2.43, 3.92, 9.1], [-4.72, 3.31, 9.01], [-9.03, 6.4, 9.18], [0.01, 7.34, 9.32], [-5.64, 4.06, 11.01], [1.09, 6.37, 11.12], [-3.5, 9.55, 11.12], [3.27, 7.07, 11.24], [-0.13, 7.07, 12.95], [-2.32, 6.37, 13.07], [-4.55, 3.18, 13.07], [-2.23, 4.07, 13.18], [-1.07, 0.89, 14.9], [-3.48, 9.55, 15.01], [1.07, 6.37, 15.01], [-1.29, 10.26, 15.12], [-2.36, 3.89, 16.84], [-0.09, 9.55, 16.95], [-2.32, 6.37, 16.95], [-0.0, 7.26, 17.06], [-5.62, 4.07, 18.78], [1.07, 6.37, 18.9], [-3.48, 9.55, 18.9], [3.26, 7.07, 19.01], [-0.13, 7.07, 20.73], [-2.32, 6.37, 20.84], [-0.09, 9.55, 20.84], [-2.23, 4.07, 20.95], [-1.07, 0.89, 22.67], [-3.48, 9.55, 22.78], [1.07, 6.37, 22.78], [-1.29, 10.26, 22.9], [-2.45, 3.91, 24.51], [-4.7, 3.4, 24.9], [-2.39, 6.36, 24.77], [-0.15, 7.43, 24.71], [-5.45, 4.14, 26.88], [1.2, 6.4, 26.1], [-3.19, 9.55, 26.8], [3.21, 7.06, 26.72], [-0.01, 7.09, 28.9], [-1.94, 6.36, 28.0], [-3.02, 2.73, 29.69], [-1.59, 4.19, 28.41], [0.67, 5.45, 48.81], [-2.59, 3.22, 48.97], [-0.97, 5.53, 48.8], [1.6, 6.78, 48.75], [1.02, 8.37, 48.29], [-1.89, 4.21, 47.87], [-0.64, 3.59, 46.89], [1.02, 8.37, 46.54], [2.18, 7.6, 45.55], [-0.56, 3.7, 45.16], [-1.19, 5.22, 44.7], [1.35, 6.43, 44.57], [-1.48, 2.38, 44.51], [-0.27, 6.53, 44.05], [-1.6, 2.21, 42.79], [-0.39, 6.36, 42.33], [-3.23, 2.3, 42.28], [-0.68, 3.52, 42.12], [-1.31, 5.04, 41.66], [0.41, 7.5, 41.29], [1.55, 6.71, 40.3], [-1.19, 5.21, 39.94], [-0.05, 4.43, 38.95], [1.67, 6.88, 38.58], [1.04, 8.4, 38.12], [-0.87, 3.26, 37.97], [0.75, 5.56, 37.91], [-2.5, 3.35, 37.46], [0.63, 5.39, 36.2], [-2.62, 3.19, 35.75], [-1.0, 5.49, 35.67], [1.56, 6.71, 35.57], [0.93, 8.22, 35.11], [-1.82, 4.31, 34.68], [-0.69, 3.52, 33.69], [1.04, 8.36, 33.41], [2.17, 7.55, 32.39], [-0.67, 3.55, 31.93], [-1.27, 5.1, 31.4], [1.3, 6.31, 31.5], [-1.6, 2.27, 31.3], [-0.3, 6.46, 30.96], [-1.61, 7.04, 48.81], [-4.87, 4.81, 48.97], [-3.25, 7.12, 48.8], [-0.68, 8.37, 48.75], [-1.25, 9.96, 48.29], [-4.17, 5.8, 47.87], [-2.91, 5.18, 46.89], [-1.26, 9.96, 46.54], [-0.1, 9.2, 45.55], [-2.83, 5.29, 45.16], [-3.47, 6.81, 44.7], [-0.92, 8.03, 44.57], [-3.76, 3.97, 44.51], [-2.54, 8.12, 44.05], [-3.87, 3.8, 42.79], [-2.66, 7.95, 42.33], [-5.5, 3.89, 42.28], [-2.95, 5.11, 42.12], [-3.58, 6.64, 41.66], [-1.87, 9.09, 41.29], [-0.72, 8.3, 40.3], [-3.47, 6.8, 39.94], [-2.32, 6.02, 38.95], [-0.61, 8.47, 38.58], [-1.24, 9.99, 38.12], [-3.14, 4.85, 37.97], [-1.52, 7.16, 37.91], [-4.77, 4.94, 37.46], [-1.64, 6.98, 36.2], [-4.88, 4.78, 35.74], [-3.27, 7.08, 35.66], [-0.72, 8.31, 35.56], [-1.35, 9.83, 35.11], [-4.1, 5.91, 34.67], [-2.95, 5.12, 33.67], [-1.25, 10.0, 33.39], [-0.07, 9.21, 32.46], [-2.92, 5.13, 31.92], [-3.55, 6.69, 31.46], [-0.97, 7.88, 31.67], [-3.87, 3.87, 31.31], [-2.59, 8.03, 31.58], [-3.88, 8.63, 48.81], [-7.14, 6.41, 48.97], [-5.52, 8.71, 48.8], [-2.95, 9.96, 48.75], [-3.53, 11.56, 48.29], [-6.44, 7.4, 47.87], [-5.19, 6.77, 46.89], [-3.53, 11.55, 46.54], [-2.37, 10.79, 45.55], [-5.11, 6.88, 45.16], [-5.74, 8.4, 44.7], [-3.19, 9.62, 44.57], [-6.03, 5.56, 44.51], [-4.82, 9.72, 44.05], [-6.15, 5.39, 42.79], [-4.94, 9.54, 42.33], [-7.78, 5.48, 42.28], [-5.23, 6.71, 42.12], [-5.85, 8.23, 41.66], [-4.14, 10.68, 41.29], [-3.0, 9.9, 40.3], [-5.74, 8.39, 39.94], [-4.59, 7.61, 38.95], [-2.88, 10.06, 38.58], [-3.51, 11.59, 38.12], [-5.42, 6.44, 37.97], [-3.8, 8.75, 37.91], [-7.05, 6.53, 37.46], [-3.92, 8.57, 36.2], [-7.16, 6.36, 35.74], [-5.54, 8.67, 35.69], [-2.99, 9.9, 35.56], [-3.63, 11.41, 35.1], [-6.36, 7.5, 34.7], [-5.21, 6.74, 33.68], [-3.53, 11.55, 33.39], [-2.36, 10.84, 32.4], [-5.23, 6.79, 31.92], [-5.78, 8.34, 31.41], [-3.24, 9.53, 31.58], [-6.13, 5.52, 31.27], [-4.81, 9.69, 30.92], [-6.16, 10.22, 48.81], [-0.32, 1.63, 48.97], [1.3, 3.93, 48.8], [-5.23, 11.55, 48.75], [3.29, 6.78, 48.29], [0.38, 2.62, 47.87], [-7.46, 8.36, 46.89], [3.29, 6.78, 46.54], [-4.65, 12.38, 45.55], [-7.38, 8.47, 45.16], [1.08, 3.62, 44.7], [-5.47, 11.21, 44.57], [-8.3, 7.16, 44.51], [2.0, 4.94, 44.05], [-8.42, 6.98, 42.79], [1.88, 4.77, 42.33], [-0.95, 0.71, 42.28], [-7.5, 8.3, 42.12], [0.97, 3.45, 41.66], [2.68, 5.91, 41.29], [-5.27, 11.49, 40.3], [1.08, 3.62, 39.94], [-6.87, 9.2, 38.95], [-5.16, 11.66, 38.58], [3.31, 6.81, 38.12], [-7.69, 8.03, 37.97], [-6.07, 10.34, 37.91], [-0.23, 1.76, 37.46], [-6.19, 10.17, 36.2], [-0.34, 1.59, 35.74], [1.27, 3.9, 35.68], [-5.27, 11.49, 35.57], [3.2, 6.64, 35.09], [0.45, 2.73, 34.68], [-7.47, 8.32, 33.72], [3.31, 6.78, 33.38], [-4.65, 12.36, 32.38], [-7.44, 8.37, 31.98], [0.99, 3.51, 31.55], [-5.52, 11.12, 31.5], [-8.32, 7.07, 31.34], [1.95, 4.81, 30.98]], "relaxed_positions_A": [[-3.39, 7.21, 7.16], [-0.85, 2.98, 7.83], [1.35, 6.0, 7.76], [1.05, 3.77, 7.03], [-4.75, 10.28, 9.1], [2.06, 3.31, 9.01], [-2.25, 6.4, 9.18], [-6.77, 7.34, 9.32], [1.14, 4.06, 11.01], [-5.69, 6.37, 11.12], [-1.18, 3.18, 11.12], [-3.5, 7.07, 11.24], [-6.91, 7.07, 12.95], [0.0, 0.0, 13.07], [2.23, 3.18, 13.07], [-4.55, 10.44, 13.18], [-3.39, 7.26, 14.9], [-1.16, 3.18, 15.01], [-5.71, 6.37, 15.01], [1.03, 3.89, 15.12], [-4.68, 10.26, 16.84], [-6.86, 9.55, 16.95], [0.0, 0.0, 16.95], [-6.78, 7.26, 17.06], [1.16, 4.07, 18.78], [-5.71, 6.37, 18.9], [-1.16, 3.18, 18.9], [-3.52, 7.07, 19.01], [-6.91, 7.07, 20.73], [0.0, 0.0, 20.84], [-6.86, 9.55, 20.84], [-4.55, 10.44, 20.95], [-3.39, 7.26, 22.67], [-1.16, 3.18, 22.78], [-5.71, 6.37, 22.78], [1.03, 3.89, 22.9], [-4.56, 10.21, 24.7], [-6.71, 9.46, 24.59], [-4.64, 12.68, 24.74], [-6.76, 7.21, 24.87], [1.21, 4.16, 26.25], [-6.06, 6.34, 27.02], [-1.02, 3.07, 26.37], [-3.64, 7.1, 26.78], [-7.4, 7.62, 28.2], [-7.18, 6.38, 29.94], [1.97, 3.78, 28.56], [-4.49, 10.2, 28.83], [-1.08, 0.84, 7.16], [-3.17, 9.35, 7.83], [-5.43, 6.0, 7.76], [-1.27, 10.14, 7.03], [-2.43, 3.92, 9.1], [-4.72, 3.31, 9.01], [-9.03, 6.4, 9.18], [0.01, 7.34, 9.32], [-5.64, 4.06, 11.01], [1.09, 6.37, 11.12], [-3.5, 9.55, 11.12], [3.27, 7.07, 11.24], [-0.13, 7.07, 12.95], [-2.32, 6.37, 13.07], [-4.55, 3.18, 13.07], [-2.23, 4.07, 13.18], [-1.07, 0.89, 14.9], [-3.48, 9.55, 15.01], [1.07, 6.37, 15.01], [-1.29, 10.26, 15.12], [-2.36, 3.89, 16.84], [-0.09, 9.55, 16.95], [-2.32, 6.37, 16.95], [-0.0, 7.26, 17.06], [-5.62, 4.07, 18.78], [1.07, 6.37, 18.9], [-3.48, 9.55, 18.9], [3.26, 7.07, 19.01], [-0.13, 7.07, 20.73], [-2.32, 6.37, 20.84], [-0.09, 9.55, 20.84], [-2.23, 4.07, 20.95], [-1.07, 0.89, 22.67], [-3.48, 9.55, 22.78], [1.07, 6.37, 22.78], [-1.29, 10.26, 22.9], [-2.45, 3.88, 24.53], [-4.69, 3.39, 24.9], [-2.4, 6.33, 24.75], [-0.17, 7.43, 24.71], [-5.46, 4.16, 26.88], [1.19, 6.37, 26.04], [-3.18, 9.53, 26.72], [3.17, 7.03, 26.73], [-0.06, 7.12, 28.93], [-1.98, 6.38, 28.0], [-3.01, 2.74, 29.71], [-1.6, 4.22, 28.44], [0.67, 5.45, 48.83], [-2.58, 3.23, 48.99], [-0.96, 5.53, 48.81], [1.61, 6.78, 48.76], [1.03, 8.38, 48.31], [-1.89, 4.22, 47.89], [-0.63, 3.59, 46.9], [1.02, 8.37, 46.56], [2.18, 7.61, 45.56], [-0.55, 3.7, 45.18], [-1.18, 5.22, 44.72], [1.36, 6.44, 44.58], [-1.47, 2.38, 44.53], [-0.26, 6.54, 44.07], [-1.59, 2.21, 42.8], [-0.38, 6.36, 42.35], [-3.22, 2.3, 42.29], [-0.67, 3.53, 42.14], [-1.3, 5.05, 41.68], [0.42, 7.5, 41.31], [1.56, 6.72, 40.32], [-1.18, 5.21, 39.96], [-0.04, 4.43, 38.97], [1.67, 6.88, 38.6], [1.05, 8.41, 38.14], [-0.86, 3.26, 37.98], [0.76, 5.57, 37.93], [-2.49, 3.35, 37.48], [0.64, 5.39, 36.21], [-2.61, 3.19, 35.77], [-0.99, 5.49, 35.69], [1.57, 6.71, 35.59], [0.94, 8.23, 35.13], [-1.81, 4.31, 34.69], [-0.68, 3.53, 33.7], [1.05, 8.36, 33.43], [2.18, 7.56, 32.41], [-0.65, 3.56, 31.94], [-1.26, 5.11, 31.42], [1.31, 6.31, 31.52], [-1.59, 2.28, 31.32], [-0.29, 6.47, 30.98], [-1.6, 7.04, 48.83], [-4.86, 4.82, 48.99], [-3.24, 7.12, 48.81], [-0.67, 8.37, 48.76], [-1.25, 9.97, 48.31], [-4.16, 5.81, 47.89], [-2.9, 5.18, 46.9], [-1.25, 9.96, 46.56], [-0.09, 9.2, 45.56], [-2.82, 5.29, 45.18], [-3.46, 6.81, 44.72], [-0.91, 8.03, 44.58], [-3.75, 3.97, 44.53], [-2.53, 8.13, 44.07], [-3.86, 3.8, 42.8], [-2.66, 7.95, 42.35], [-5.49, 3.9, 42.29], [-2.94, 5.12, 42.14], [-3.57, 6.64, 41.68], [-1.86, 9.09, 41.31], [-0.71, 8.31, 40.32], [-3.46, 6.81, 39.96], [-2.31, 6.02, 38.97], [-0.6, 8.48, 38.6], [-1.23, 10.0, 38.14], [-3.13, 4.85, 37.98], [-1.51, 7.16, 37.93], [-4.76, 4.94, 37.48], [-1.63, 6.99, 36.21], [-4.87, 4.79, 35.76], [-3.26, 7.08, 35.68], [-0.71, 8.31, 35.58], [-1.34, 9.83, 35.13], [-4.08, 5.91, 34.69], [-2.94, 5.13, 33.69], [-1.24, 10.0, 33.42], [-0.07, 9.21, 32.48], [-2.91, 5.13, 31.94], [-3.54, 6.69, 31.47], [-0.96, 7.88, 31.72], [-3.86, 3.88, 31.33], [-2.58, 8.03, 31.6], [-3.87, 8.63, 48.83], [-7.13, 6.41, 48.99], [-5.51, 8.71, 48.81], [-2.94, 9.96, 48.76], [-3.52, 11.56, 48.31], [-6.43, 7.4, 47.89], [-5.18, 6.78, 46.9], [-3.52, 11.56, 46.56], [-2.36, 10.79, 45.56], [-5.1, 6.89, 45.18], [-5.73, 8.4, 44.72], [-3.18, 9.62, 44.58], [-6.02, 5.57, 44.53], [-4.81, 9.72, 44.07], [-6.14, 5.39, 42.8], [-4.93, 9.55, 42.35], [-7.77, 5.49, 42.29], [-5.22, 6.71, 42.14], [-5.85, 8.23, 41.68], [-4.13, 10.69, 41.31], [-2.99, 9.9, 40.32], [-5.73, 8.4, 39.96], [-4.58, 7.61, 38.97], [-2.87, 10.07, 38.6], [-3.5, 11.59, 38.14], [-5.41, 6.44, 37.98], [-3.79, 8.75, 37.93], [-7.04, 6.54, 37.48], [-3.91, 8.58, 36.21], [-7.15, 6.36, 35.76], [-5.53, 8.67, 35.71], [-2.98, 9.9, 35.58], [-3.62, 11.41, 35.11], [-6.36, 7.5, 34.71], [-5.2, 6.74, 33.7], [-3.52, 11.54, 33.41], [-2.34, 10.84, 32.41], [-5.21, 6.8, 31.94], [-5.76, 8.35, 31.42], [-3.22, 9.53, 31.57], [-6.12, 5.53, 31.29], [-4.8, 9.7, 30.92], [-6.15, 10.23, 48.83], [-0.31, 1.63, 48.99], [1.31, 3.94, 48.81], [-5.22, 11.56, 48.76], [3.3, 6.78, 48.31], [0.39, 2.62, 47.89], [-7.45, 8.37, 46.9], [3.3, 6.78, 46.56], [-4.64, 12.38, 45.56], [-7.37, 8.48, 45.18], [1.09, 3.63, 44.72], [-5.46, 11.21, 44.58], [-8.29, 7.16, 44.53], [2.01, 4.94, 44.07], [-8.41, 6.99, 42.8], [1.89, 4.77, 42.35], [-0.94, 0.71, 42.29], [-7.49, 8.3, 42.14], [0.98, 3.45, 41.68], [2.69, 5.91, 41.31], [-5.26, 11.49, 40.32], [1.09, 3.62, 39.96], [-6.86, 9.21, 38.97], [-5.15, 11.66, 38.6], [3.32, 6.81, 38.14], [-7.68, 8.04, 37.98], [-6.06, 10.34, 37.93], [-0.22, 1.76, 37.48], [-6.18, 10.17, 36.21], [-0.33, 1.59, 35.76], [1.28, 3.9, 35.7], [-5.26, 11.49, 35.58], [3.21, 6.64, 35.1], [0.46, 2.73, 34.69], [-7.46, 8.33, 33.73], [3.33, 6.78, 33.39], [-4.64, 12.36, 32.39], [-7.43, 8.39, 31.98], [1.01, 3.52, 31.55], [-5.51, 11.12, 31.51], [-8.29, 7.08, 31.35], [1.96, 4.83, 30.95]], "largest_force_eV_per_A": 0.023}, "notes_on_the_results": {"warnings": ["The slab of Si₃N₄ carries a field, by which its levels are put 0.50 eV higher at the interface than in its middle. The values are less sure for that.", "Alone, the slab of Si₃N₄ has states deep in its gap, as a face that isn't fully reconstructed does. Its bare levels, the dipole and the work may therefore be far from a real surface's, and so may the line-up where the crystals hardly bond.", "The joined cell has rearranged, moving an atom of Cu in CuInS₂ by 2.3 Å, and another search could end elsewhere.", "The crystals have begun to react or mix, and the values include that. These atoms have lost at least half of their shortest bonds to their own crystal, and are bonded to the other: 1 Cu of CuInS₂ (from S to N)."]}, "run_times": ["structure search with the learned potential PET-MAD and D3 (264 atoms): 934 s on 16 vCPUs (Intel Xeon).", "r²SCAN+rVV10 potentials and edges of a bulk crystal in our DFT code, 2 runs (8 to 14 atoms): 5 to 7 s each on 16 vCPUs (AMD EPYC).", "HSE06 band edges of a bulk crystal in our DFT code, 2 runs (8 to 14 atoms): 9 to 12 s each on 16 vCPUs (AMD EPYC).", "r²SCAN+rVV10 relaxation of a slab in our DFT code, 3 runs (96 to 264 atoms): 122 to 912 s each on 16 vCPUs (AMD EPYC, Intel Xeon).", "r²SCAN+rVV10 single point of a slab in our DFT code, 3 runs (96 to 264 atoms): 51 to 684 s each on 16 vCPUs (AMD EPYC)."]}